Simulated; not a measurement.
{"material": "Pnma NiGe(001) on P6₃/mmc BN(0001)", "family": "metals on semiconductors and insulators", "design": {"substrate": "BN", "film": "NiGe", "fit": 1}, "method": "One abrupt interface between two stoichiometric slabs in vacuum, at 0 K, with the film strained to the substrate. Indices are on the axes of each space group's standard setting. Each crystal was relaxed beforehand in r²SCAN+rVV10 in VASP. The learned potential PET-MAD ranked its faces and endings, and with D3 chose the arrangement, and but for magnetic metals and some other magnets set the film's thinning and inner displacements and each slab's far face, which DFT holds as they are. r²SCAN+rVV10 in our DFT code (PAW, 480 eV, dipole correction) relaxed up to 6 Å on each side of the interface, and the same atoms of each slab alone, for up to three pairs of endings. The values are those of the pair with the highest work of separation less the cost of its two cuts, which is the potential's less what the bare slabs gain in DFT. Band edges are those of the unstrained bulk crystals in HSE06, plus any spin–orbit shift from r²SCAN in VASP, lined up by the atoms' potentials in each slab's middle, and followed to the interface along any field there.", "check_against_measurements": {"summary": "The barriers were compared with published measurements on 249 pairs, whatever face was measured and with a pair's two barriers related by its measured gap, and were 0.45 eV off for electrons and 0.53 for holes (root mean square), with the largest misses on wide gaps. Their differences between two substrates under one metal beat predicting none, though for electrons only narrowly without the gaps of over 5 eV, but those between two metals on one substrate didn't: they were 0.44 eV off against 0.38, though 70% of those measured at 0.2 eV or more had the right sign. The works were compared with those of 62 pairs, mostly from liquid drops on ceramics or glass and then raised by 28% (the median by which the solid metals' calculated surface energies exceed their liquids' measured surface tensions), and were 0.76 J/m² too high on average, most of all on nitrides, SiC and diamond, and their differences were worse than predicting none (1.04 against 0.54 J/m²). The dipole is unchecked. Where two metals' barriers were calculated to differ by 0.65 eV or more, the measured difference was typically a third of that, so a ranking of metals is the calculation's, and may not hold in real contacts. The 25 electron barriers that were calculated at 0.6 eV or less, with 1.5 eV or more for holes, were 0.5 eV too low on average. About a fifth of the library was added after this comparison: most of its magnets, ordered alloys and semimetals, every crystal of over 24 atoms, and those with Pr, Nd or a noble gas. Eleven electron barriers with those metals, seven of them Cr's, were then 0.77 eV off, or 0.43 without Cr on BN, which was 2.2 eV too low. Three more were stopped unfinished.", "properties": {"electron barrier": {"bar": "missed, with an error in a change of substrate of 0.63 eV, against a bar of 0.40 and 1.31 for predicting no change", "least_change_taken_as_resolved": "0.65 eV"}, "hole barrier": {"bar": "missed, with an error in a change of substrate of 0.80 eV, against a bar of 0.40 and 1.71 for predicting no change", "least_change_taken_as_resolved": "0.8 eV"}}, "failed": {"a barrier's change between two metals on one substrate": "an error of 0.44 eV, against a bar of 0.40 and 0.38 for predicting no change", "work of separation": "an error in a change of 1.04 J/m², against a bar of 0.45 and 0.54 for predicting no change"}}, "known_limit": "Against measurements of liquid metals on crystals with a gap, this method's works of separation did worse than predicting no change. They are those of ideal, clean faces, and can be many times the measured ones, above all on diamond, SiC and nitrides.", "warnings": ["Nothing tests how far the two crystals would react in time, or whether this interface could be grown. Other faces, endings or oxygen contents can give very different values."], "substrate": {"formula": "BN", "space_group": "P6_3/mmc", "lattice_lengths_A": [2.502, 2.502, 6.471], "face": "(0001)", "cells_in_the_ending": 1, "outer_planes_before_relaxing": "BN, BN at 3.2 Å", "on_the_relaxed_bare_face": "each element's outermost atom lies at a depth of 0.0 Å for B and 0.0 Å for N", "hse06_gap_eV": 5.52, "r2scan_rvv10_gap_without_spin_orbit_coupling_eV": 4.72, "spin_orbit_coupling_included": false, "bare_ionisation_energy_eV": 6.58, "bare_electron_affinity_eV": 1.07}, "film": {"formula": "NiGe", "space_group": "Pnma", "lattice_lengths_A": [5.315, 3.426, 5.777], "face": "(001)", "cells_in_the_ending": 1, "outer_planes_before_relaxing": "Ge, Ni at 0.6 Å, Ni at 1.3 Å, Ge at 1.9 Å", "on_the_relaxed_bare_face": "each element's outermost atom lies at a depth of 0.0 Å for Ge and 0.8 Å for Ni", "note": "The lattice lengths are the unstrained crystal's, and the bare levels the strained film's.", "bare_work_function_eV": 4.55}, "fit": "4 cells of NiGe(001) on 14 of BN(0001), with [120] along [01-10], in 75.9 Å² and 232 atoms; the film is strained by +4.3% and +0.0% in the plane and −2.5% along its normal", "values": {"electron_barrier_eV": 2.83, "hole_barrier_eV": 2.69, "work_of_separation_J_per_m2": 0.35, "shortest_distance_across_A": 3.17, "interface_dipole_eV": 0.66}, "standard_errors": {}, "definitions": {"electron_barrier_eV": "The substrate's conduction edge less the Fermi level.", "hole_barrier_eV": "The Fermi level less the substrate's valence edge.", "work_of_separation_J_per_m2": "The energy to part the interface into two relaxed slabs, with the film still strained.", "shortest_distance_across_A": "The shortest distance between an atom of the substrate and one of the film.", "interface_dipole_eV": "How far joining raises the film's levels against the substrate's, from where a common vacuum level puts them."}, "search": ["the learned potential PET-MAD, with D3's dispersion, relaxed 32 placings, and has a work of separation of 0.36 J/m² for this one", "BN ends, before relaxing and in one cell of its face, in BN, BN at 3.2 Å", "NiGe ends, before relaxing and in one cell of its face, in Ge, Ni at 0.6 Å, Ni at 1.3 Å, Ge at 1.9 Å"], "other_endings": [], "bonding": "shortest distance across 3.17 Å (Ge–N, the film's atom first); contacts within 1.17 times their covalent radii and 0.7 Å of both atoms' shortest: none", "structure": {"cell_A": [[-7.507, -4.334, 0.0], [2.502, -8.668, 0.0], [0.0, 0.0, 43.2]], "symbols": "B N B N B N B N B N B N B N B N B N B N B N B N B N B N B N B N B N B N B N B N B N B N B N B N B N B N B N B N B N B N B N B N B N B N B N B N B N B N B N B N B N B N B N B N B N B N B N B N B N B N B N B N B N B N B N B N B N B N B N B N B N B N B N B N B N B N B N B N B N B N B N B N B N B N B N B N B N B N B N B N B N B N B N B N Ge Ni Ni Ge Ge Ni Ni Ge Ge Ni Ni Ge Ge Ni Ni Ge Ge Ni Ni Ge Ge Ni Ni Ge Ge Ni Ni Ge Ge Ni Ni Ge Ge Ni Ni Ge Ge Ni Ni Ge Ge Ni Ni Ge Ge Ni Ni Ge Ge Ni Ni Ge Ge Ni Ni Ge Ge Ni Ni Ge Ge Ni Ni Ge", "substrate_atoms": 168, "positions_from_the_learned_potential_A": [[-3.74, -9.39, 6.79], [-2.49, -10.11, 6.79], [-2.51, -10.12, 10.11], [-3.76, -9.4, 10.11], [-3.75, -9.39, 13.48], [-2.5, -10.11, 13.48], [-2.5, -10.11, 16.71], [-3.75, -9.39, 16.71], [-3.75, -9.39, 20.07], [-2.5, -10.11, 20.07], [-2.51, -10.11, 23.39], [-3.77, -9.39, 23.39], [-4.99, -7.22, 6.79], [-3.74, -7.95, 6.79], [-3.76, -7.96, 10.11], [-5.01, -7.23, 10.11], [-5.0, -7.22, 13.48], [-3.75, -7.95, 13.48], [-3.75, -7.95, 16.71], [-5.0, -7.22, 16.71], [-5.0, -7.22, 20.07], [-3.75, -7.94, 20.07], [-3.77, -7.94, 23.4], [-5.02, -7.22, 23.41], [-6.24, -5.06, 6.79], [-4.99, -5.78, 6.79], [-5.01, -5.79, 10.11], [-6.27, -5.07, 10.11], [-6.26, -5.06, 13.48], [-5.0, -5.78, 13.48], [-5.0, -5.78, 16.71], [-6.26, -5.06, 16.71], [-6.26, -5.06, 20.07], [-5.0, -5.78, 20.07], [-5.02, -5.78, 23.39], [-6.27, -5.06, 23.37], [-2.49, -7.22, 6.79], [-1.23, -7.95, 6.79], [-1.26, -7.96, 10.11], [-2.51, -7.23, 10.11], [-2.5, -7.22, 13.48], [-1.25, -7.95, 13.48], [-1.25, -7.95, 16.71], [-2.5, -7.22, 16.71], [-2.5, -7.22, 20.07], [-1.25, -7.94, 20.07], [-1.26, -7.95, 23.37], [-2.52, -7.22, 23.38], [-3.74, -5.06, 6.79], [-2.49, -5.78, 6.79], [-2.51, -5.79, 10.11], [-3.76, -5.07, 10.11], [-3.75, -5.06, 13.48], [-2.5, -5.78, 13.48], [-2.5, -5.78, 16.71], [-3.75, -5.06, 16.71], [-3.75, -5.05, 20.07], [-2.5, -5.77, 20.07], [-2.52, -5.78, 23.39], [-3.77, -5.05, 23.4], [-4.99, -2.89, 6.79], [-3.74, -3.61, 6.79], [-3.76, -3.62, 10.11], [-5.01, -2.9, 10.11], [-5.0, -2.89, 13.48], [-3.75, -3.61, 13.48], [-3.75, -3.61, 16.71], [-5.0, -2.89, 16.71], [-2.5, -11.55, 20.07], [-3.75, -3.61, 20.07], [-3.76, -3.61, 23.4], [-2.51, -11.56, 23.38], [0.02, -7.22, 6.79], [1.27, -7.95, 6.79], [1.24, -7.96, 10.11], [-0.01, -7.23, 10.11], [-0.0, -7.22, 13.48], [1.25, -7.95, 13.48], [1.25, -7.95, 16.71], [-0.0, -7.22, 16.71], [0.0, -7.22, 20.07], [1.25, -7.94, 20.07], [1.24, -7.95, 23.38], [-0.01, -7.22, 23.36], [-1.23, -5.06, 6.79], [0.02, -5.78, 6.79], [-0.01, -5.79, 10.11], [-1.26, -5.07, 10.11], [-1.25, -5.06, 13.48], [-0.0, -5.78, 13.48], [-0.0, -5.78, 16.71], [-1.25, -5.06, 16.71], [-1.25, -5.05, 20.07], [-0.0, -5.78, 20.07], [-0.02, -5.78, 23.38], [-1.27, -5.06, 23.37], [-2.49, -2.89, 6.79], [-1.23, -3.61, 6.79], [-1.26, -3.62, 10.11], [-2.51, -2.9, 10.11], [-2.5, -2.89, 13.48], [-1.25, -3.61, 13.48], [-1.25, -3.61, 16.71], [-2.5, -2.89, 16.71], [-2.5, -2.89, 20.06], [-1.25, -3.61, 20.07], [-1.26, -3.61, 23.38], [-2.52, -2.89, 23.4], [-1.23, -9.39, 6.79], [-2.49, -1.44, 6.79], [-2.51, -1.45, 10.11], [-1.26, -9.4, 10.11], [-1.25, -9.39, 13.48], [-0.0, -10.11, 13.48], [-0.0, -10.11, 16.71], [-1.25, -9.39, 16.71], [-1.25, -9.39, 20.07], [0.0, -10.11, 20.07], [-0.01, -10.11, 23.39], [-1.26, -9.39, 23.38], [1.27, -5.06, 6.79], [-4.99, -10.11, 6.79], [-5.01, -10.12, 10.11], [1.24, -5.07, 10.11], [1.25, -5.06, 13.48], [-5.0, -10.11, 13.48], [-5.0, -10.11, 16.71], [1.25, -5.06, 16.71], [1.25, -5.06, 20.07], [-5.0, -10.11, 20.07], [-5.02, -10.11, 23.4], [1.23, -5.06, 23.4], [0.02, -2.89, 6.79], [-6.24, -7.95, 6.79], [-6.27, -7.96, 10.11], [-0.01, -2.9, 10.11], [-0.0, -2.89, 13.48], [-6.26, -7.95, 13.48], [-6.26, -7.95, 16.71], [-0.0, -2.89, 16.71], [0.0, -2.89, 20.07], [-6.25, -7.95, 20.07], [-6.27, -7.95, 23.4], [-0.01, -2.89, 23.37], [-1.23, -0.72, 6.79], [0.02, -1.44, 6.79], [-0.01, -1.45, 10.11], [-1.26, -0.73, 10.11], [-1.25, -0.72, 13.48], [-0.0, -1.44, 13.48], [-0.0, -1.44, 16.71], [-1.25, -0.72, 16.71], [1.25, -9.39, 20.07], [0.0, -1.44, 20.07], [-0.02, -1.44, 23.37], [1.24, -9.39, 23.38], [-4.99, -11.56, 6.79], [-6.24, -3.61, 6.79], [-6.27, -3.62, 10.11], [-5.01, -11.57, 10.11], [-5.0, -11.56, 13.48], [-3.75, -12.28, 13.48], [-3.75, -12.28, 16.71], [-5.0, -11.56, 16.71], [-5.0, -11.56, 20.07], [-3.75, -12.28, 20.07], [-3.77, -12.28, 23.37], [-5.02, -11.56, 23.38], [-3.02, -4.33, 36.41], [-5.03, -5.36, 35.93], [-2.61, -6.4, 35.35], [-0.5, -5.42, 34.9], [-4.18, -5.74, 33.73], [-2.05, -4.76, 33.25], [0.42, -5.84, 32.58], [-1.72, -6.8, 32.0], [-3.01, -4.33, 30.99], [-5.14, -5.3, 30.41], [-2.69, -6.36, 29.76], [-0.57, -5.41, 29.25], [-4.32, -5.68, 28.07], [-2.16, -4.97, 27.56], [0.35, -5.54, 27.07], [-1.38, -6.96, 26.47], [-4.27, -7.58, 36.41], [1.23, -4.27, 35.93], [-3.86, -9.66, 35.35], [-1.75, -8.67, 34.9], [-5.43, -8.99, 33.73], [-3.3, -8.01, 33.25], [-0.83, -9.09, 32.58], [-2.97, -10.05, 32.0], [-4.27, -7.59, 30.99], [1.11, -4.22, 30.38], [-3.89, -9.64, 29.76], [-1.8, -8.62, 29.26], [-5.26, -9.06, 28.02], [-3.25, -7.79, 27.59], [-1.02, -9.23, 27.09], [-3.16, -9.97, 26.59], [-5.52, -10.83, 36.41], [-0.02, -7.52, 35.93], [2.39, -8.57, 35.35], [-5.51, -3.26, 34.9], [0.83, -7.91, 33.73], [-4.55, -11.27, 33.25], [-4.58, -3.68, 32.58], [-6.72, -4.63, 32.0], [-5.51, -10.83, 30.99], [-0.13, -7.46, 30.41], [2.31, -8.53, 29.76], [-5.57, -3.25, 29.25], [0.68, -7.83, 28.07], [-4.65, -11.48, 27.56], [-4.65, -3.39, 27.06], [-6.38, -4.81, 26.47], [-1.77, -1.07, 36.41], [-1.27, -10.77, 35.93], [-1.36, -3.15, 35.35], [-6.76, -6.51, 34.9], [-2.92, -2.49, 33.73], [-0.8, -1.51, 33.25], [-5.84, -6.93, 32.58], [-0.47, -3.55, 32.0], [-1.76, -1.09, 30.99], [-1.39, -10.72, 30.38], [-1.39, -3.14, 29.76], [-6.81, -6.45, 29.26], [-2.77, -2.56, 28.02], [-0.76, -1.28, 27.59], [-6.03, -7.07, 27.1], [-0.67, -3.46, 26.58]], "relaxed_positions_A": [[-3.74, -9.39, 6.79], [-2.49, -10.11, 6.79], [-2.51, -10.12, 10.11], [-3.76, -9.4, 10.11], [-3.75, -9.39, 13.48], [-2.5, -10.11, 13.48], [-2.5, -10.11, 16.71], [-3.75, -9.39, 16.71], [-3.76, -9.39, 20.0], [-2.51, -10.12, 20.0], [-2.51, -10.13, 23.31], [-3.75, -9.4, 23.31], [-4.99, -7.22, 6.79], [-3.74, -7.95, 6.79], [-3.76, -7.96, 10.11], [-5.01, -7.23, 10.11], [-5.0, -7.22, 13.48], [-3.75, -7.95, 13.48], [-3.75, -7.95, 16.71], [-5.0, -7.22, 16.71], [-5.01, -7.23, 20.0], [-3.76, -7.95, 20.0], [-3.76, -7.96, 23.32], [-5.01, -7.24, 23.32], [-6.24, -5.06, 6.79], [-4.99, -5.78, 6.79], [-5.01, -5.79, 10.11], [-6.27, -5.07, 10.11], [-6.26, -5.06, 13.48], [-5.0, -5.78, 13.48], [-5.0, -5.78, 16.71], [-6.26, -5.06, 16.71], [-6.26, -5.06, 20.0], [-5.01, -5.78, 20.0], [-5.01, -5.79, 23.3], [-6.26, -5.07, 23.27], [-2.49, -7.22, 6.79], [-1.23, -7.95, 6.79], [-1.26, -7.96, 10.11], [-2.51, -7.23, 10.11], [-2.5, -7.22, 13.48], [-1.25, -7.95, 13.48], [-1.25, -7.95, 16.71], [-2.5, -7.22, 16.71], [-2.51, -7.23, 20.0], [-1.26, -7.95, 20.0], [-1.25, -7.96, 23.3], [-2.51, -7.24, 23.3], [-3.74, -5.06, 6.79], [-2.49, -5.78, 6.79], [-2.51, -5.79, 10.11], [-3.76, -5.07, 10.11], [-3.75, -5.06, 13.48], [-2.5, -5.78, 13.48], [-2.5, -5.78, 16.71], [-3.75, -5.06, 16.71], [-3.76, -5.06, 20.0], [-2.51, -5.78, 20.0], [-2.51, -5.79, 23.31], [-3.76, -5.07, 23.31], [-4.99, -2.89, 6.79], [-3.74, -3.61, 6.79], [-3.76, -3.62, 10.11], [-5.01, -2.9, 10.11], [-5.0, -2.89, 13.48], [-3.75, -3.61, 13.48], [-3.75, -3.61, 16.71], [-5.0, -2.89, 16.71], [-2.51, -11.56, 20.0], [-3.76, -3.62, 20.0], [-3.76, -3.63, 23.32], [-2.51, -11.57, 23.31], [0.02, -7.22, 6.79], [1.27, -7.95, 6.79], [1.24, -7.96, 10.11], [-0.01, -7.23, 10.11], [0.0, -7.22, 13.48], [1.25, -7.95, 13.48], [1.25, -7.95, 16.71], [0.0, -7.22, 16.71], [-0.01, -7.23, 20.0], [1.25, -7.95, 20.0], [1.25, -7.96, 23.3], [-0.0, -7.24, 23.29], [-1.23, -5.06, 6.79], [0.02, -5.78, 6.79], [-0.01, -5.79, 10.11], [-1.26, -5.07, 10.11], [-1.25, -5.06, 13.48], [0.0, -5.78, 13.48], [0.0, -5.78, 16.71], [-1.25, -5.06, 16.71], [-1.26, -5.06, 20.0], [-0.01, -5.79, 20.0], [-0.0, -5.79, 23.31], [-1.25, -5.07, 23.3], [-2.49, -2.89, 6.79], [-1.23, -3.61, 6.79], [-1.26, -3.62, 10.11], [-2.51, -2.9, 10.11], [-2.5, -2.89, 13.48], [-1.25, -3.61, 13.48], [-1.25, -3.61, 16.71], [-2.5, -2.89, 16.71], [-2.51, -2.89, 20.0], [-1.26, -3.62, 20.0], [-1.26, -3.63, 23.31], [-2.51, -2.9, 23.32], [-1.23, -9.39, 6.79], [-2.49, -1.44, 6.79], [-2.51, -1.45, 10.11], [-1.26, -9.4, 10.11], [-1.25, -9.39, 13.48], [0.0, -10.11, 13.48], [0.0, -10.11, 16.71], [-1.25, -9.39, 16.71], [-1.26, -9.4, 20.0], [-0.01, -10.12, 20.0], [-0.0, -10.13, 23.32], [-1.25, -9.41, 23.31], [1.27, -5.06, 6.79], [-4.99, -10.11, 6.79], [-5.01, -10.12, 10.11], [1.24, -5.07, 10.11], [1.25, -5.06, 13.48], [-5.0, -10.11, 13.48], [-5.0, -10.11, 16.71], [1.25, -5.06, 16.71], [1.24, -5.06, 20.0], [-5.01, -10.12, 20.0], [-5.01, -10.13, 23.32], [1.25, -5.07, 23.32], [0.02, -2.89, 6.79], [-6.24, -7.95, 6.79], [-6.27, -7.96, 10.11], [-0.01, -2.9, 10.11], [0.0, -2.89, 13.48], [-6.26, -7.95, 13.48], [-6.26, -7.95, 16.71], [0.0, -2.89, 16.71], [-0.01, -2.89, 20.0], [-6.26, -7.95, 20.0], [-6.26, -7.96, 23.32], [-0.0, -2.9, 23.3], [-1.23, -0.72, 6.79], [0.02, -1.44, 6.79], [-0.01, -1.45, 10.11], [-1.26, -0.73, 10.11], [-1.25, -0.72, 13.48], [0.0, -1.44, 13.48], [0.0, -1.44, 16.71], [-1.25, -0.72, 16.71], [1.24, -9.39, 20.0], [-0.01, -1.45, 20.0], [-0.0, -1.46, 23.29], [1.25, -9.4, 23.31], [-4.99, -11.56, 6.79], [-6.24, -3.61, 6.79], [-6.27, -3.62, 10.11], [-5.01, -11.57, 10.11], [-5.0, -11.56, 13.48], [-3.75, -12.28, 13.48], [-3.75, -12.28, 16.71], [-5.0, -11.56, 16.71], [-5.01, -11.56, 20.0], [-3.76, -12.29, 20.0], [-3.76, -12.29, 23.29], [-5.01, -11.57, 23.31], [-3.01, -4.32, 36.44], [-5.02, -5.35, 35.96], [-2.6, -6.4, 35.38], [-0.49, -5.42, 34.93], [-4.17, -5.74, 33.77], [-2.04, -4.76, 33.28], [0.43, -5.84, 32.61], [-1.71, -6.79, 32.03], [-3.01, -4.32, 31.01], [-5.14, -5.3, 30.44], [-2.69, -6.36, 29.78], [-0.58, -5.41, 29.26], [-4.34, -5.66, 28.1], [-2.15, -5.03, 27.55], [0.35, -5.5, 27.12], [-1.34, -6.98, 26.42], [-4.26, -7.57, 36.44], [1.24, -4.27, 35.96], [-3.86, -9.65, 35.38], [-1.74, -8.67, 34.93], [-5.42, -8.99, 33.77], [-3.29, -8.01, 33.28], [-0.82, -9.09, 32.61], [-2.96, -10.04, 32.03], [-4.27, -7.6, 31.01], [1.09, -4.21, 30.39], [-3.89, -9.64, 29.79], [-1.81, -8.6, 29.27], [-5.19, -9.09, 27.95], [-3.22, -7.73, 27.59], [-1.04, -9.27, 27.16], [-3.2, -9.95, 26.53], [-5.51, -10.82, 36.44], [-0.01, -7.52, 35.96], [2.4, -8.57, 35.38], [-5.5, -3.25, 34.93], [0.84, -7.91, 33.77], [-4.54, -11.26, 33.28], [-4.58, -3.67, 32.61], [-6.71, -4.63, 32.03], [-5.51, -10.82, 31.01], [-0.13, -7.46, 30.44], [2.32, -8.53, 29.78], [-5.58, -3.25, 29.26], [0.66, -7.82, 28.1], [-4.65, -11.54, 27.55], [-4.65, -3.34, 27.11], [-6.34, -4.82, 26.43], [-1.76, -1.07, 36.44], [-1.26, -10.77, 35.96], [-1.35, -3.15, 35.38], [-6.75, -6.5, 34.93], [-2.92, -2.49, 33.77], [-0.79, -1.51, 33.28], [-5.83, -6.92, 32.61], [-0.46, -3.54, 32.03], [-1.77, -1.09, 31.0], [-1.41, -10.71, 30.39], [-1.39, -3.14, 29.79], [-6.82, -6.43, 29.27], [-2.69, -2.59, 27.95], [-0.72, -1.22, 27.58], [-6.05, -7.1, 27.16], [-0.7, -3.45, 26.51]], "largest_force_eV_per_A": 0.117}, "run_times": ["structure search with the learned potential PET-MAD and D3 (232 atoms): 1,174 s on 16 vCPUs (AMD EPYC).", "r²SCAN+rVV10 potentials and edges of a bulk crystal in our DFT code (4 atoms): 3 s on 16 vCPUs (AMD EPYC).", "HSE06 band edges of a bulk crystal in our DFT code (4 atoms): 4 s on 16 vCPUs (AMD EPYC).", "r²SCAN+rVV10 relaxation of a slab in our DFT code, 3 runs (64 to 232 atoms): 39 to 503 s each on 16 vCPUs (AMD EPYC).", "r²SCAN+rVV10 single point of a slab in our DFT code, 3 runs (64 to 232 atoms): 67 to 374 s each on 16 vCPUs (AMD EPYC)."]}